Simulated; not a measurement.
{"formula": "V3Mn8Ga", "space_group": "P3m1", "property": "plasma frequency and Fermi velocity", "method": {"name": "r²SCAN", "program": "The DFT code and BoltzTraP2 26.3.1", "known_error": "In our tests on 28 metals, its plasma frequencies missed the measured ones by 13% in the median and were mostly too high, most of all in the magnets Fe and FeSn, at 1.7 and 2.6 times the measured."}, "notes": ["BoltzTraP2 interpolated the bands from 348 irreducible k-points. The sums over the Fermi surface are at 300 K, without spin–orbit coupling. The plasma frequency is Drude's, unscreened. All electrons are taken to have one mean free path λ, which isn't calculated. Correlations that make electrons heavier are left out.", "These are the figures of the magnetic order that is given, and can change much with that order.", "The remaining notes are on the crystal's structure and ground state.", "r²SCAN can give a metal moments that are too large, or that the real one lacks, and can choose the wrong order."], "values": {"plasma_frequency_eV": 1.91, "rms_fermi_velocity_1e5_m_per_s": 1.55, "resistivity_times_mean_free_path_1e-16_ohm_m2": 28.4, "lowest_plasma_frequency_eV": 1.28, "highest_plasma_frequency_eV": 2.15, "resistivity_times_mean_free_path_along_best_axis_1e-16_ohm_m2": 23.2, "resistivity_times_mean_free_path_along_worst_axis_1e-16_ohm_m2": 51.5, "spin_polarisation_of_current_percent": 54}, "structure": {"cell": {"a": 4.916, "c": 7.606}, "sites": [["V", "1a", 0, 0, 0], ["V", "1a", 0, 0, 0.385], ["V", "1b", "1/3", "2/3", 0.5098], ["Mn", "1c", "2/3", "1/3", 0.4337], ["Mn", "1c", "2/3", "1/3", 0.9385], ["Mn", "3d", 0.4933, 0.5067, 0.1892], ["Mn", "3d", 0.8388, 0.1612, 0.686], ["Ga", "1b", "1/3", "2/3", 0.8759]], "relaxed_in": "r²SCAN", "starting_structure": "a guess, made by putting other elements into a structure that a learned potential had relaxed, and scaling its cell"}, "ground_state": {"method": "r²SCAN", "program": "dft", "energy_above_hull_meV_per_atom": 261, "magnetic_order": "ferrimagnetic"}, "notes_on_the_results": {"notes": ["The plasma frequency is 2.15 eV in the ab plane and 1.28 along c, with a root mean square of 1.91.", "The resistivity times λ is 23.2 × 10⁻¹⁶ Ω m² in the ab plane and 51.5 along c, with a harmonic mean of 28.4.", "The mean plasma frequency is 1.67 eV for the majority spin and 0.92 eV for the minority spin, which add in squares. In these sums the two spins have 0.19 and 0.58 states per eV and atom, with root-mean-square velocities of 2.75 and 0.86 × 10⁵ m/s. With one relaxation time, the current's spin polarisation is 54%, in favour of the majority spin."]}, "run_times": {"this_property": ["r²SCAN single point with band energies, 5 runs (12 atoms, 700 k-points, spin-polarised): from 25 s (bands at 54 k-points) to 71 s (bands at 173 k-points) on 16 vCPUs, summing to 4.6 min.", "BoltzTraP2, band interpolation and Boltzmann transport, 3 runs (12 atoms, 17 bands): from 5 s (54 irreducible k-points) to 7 s (348 irreducible k-points) on 4 vCPUs (AMD EPYC), summing to 17 s.", "Together these used 74 vCPU-minutes."]}}